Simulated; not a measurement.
{"title": "Electromigration through the bulk of Pd2Si: activation energies and diffusion coefficients", "crystal": {"formula": "Pd2Si", "structure": "Fe2P type", "space group": "P-62m (189)", "r²SCAN conventional cell's edges in Å, and its angles": [6.471, 6.471, 3.501, 90.0, 90.0, 120.0]}, "method": "Plane-wave PAW DFT in our DFT code, in a periodic cell of 108 sites, at the perfect crystal's lattice at 0 K, with no spin–orbit coupling or zero-point energy. The learned potential PET-MAD proposed the starting structures, and gives none of the values. Structures and vibrations are r²SCAN's, without spin, with 0.25 eV of Gaussian smearing and k-points about 0.22 Å⁻¹ apart. Energies are single points on an interpolated mesh that is three times as fine, extrapolated from 0.15 eV of smearing to none, each with a search for lower electronic and magnetic states at 0.32 Å⁻¹. PBEsol and RPBE take those structures, scaled to their own volumes of the crystal. The smooth cutoff's middle is 390 eV in r²SCAN and 360 eV in the others. Each energy is corrected to zero pressure, by r²SCAN's stress and bulk modulus. Saddles are from climbing-image elastic bands, and each carrier counts only the lowest routes that were found. The Pd antisite with a vacancy needed a wider cell, of 216 sites, which has its own k-points, and its softest vibrations raised to 0.5 THz. The Si antisite with a vacancy needed a wider cell, of 144 sites, which has its own k-points, and its softest vibrations raised to 0.6 THz. The divacancy needed a wider cell, of 162 sites, which has its own k-points, and its softest vibrations raised to 0.3 THz. The Si interstitial needed a wider cell, of 135 sites, which has its own k-points, and its softest vibrations raised to 0.3 THz.", "lab_check": "This method missed its lab check. The main method differed from the measured values of 12 energies of vacancies' formation and migration by 12% on average; 5 elements' activation energies of self-diffusion by 3% on average; 5 elements' diffusion coefficients at high temperatures by a factor of 6.9 on average (all too low); 7 tracers' activation energies in compounds by 27% on average (5 too high); and 4 tracers' diffusion coefficients in compounds by a factor of 110 on average (all too low). Those are in Al, Co, Cu, Mo, MoSi2, Ni2Si, Ni3Al, NiAl, TiAl and W, and we found no firm value for Ru, Rh or Ir. Only the compounds' tracers were outside our limits. Compounds were taken as exactly stoichiometric, though a slight excess of one element can move their energies by more than these misses.", "our_tests": "In r²SCAN, in five or six crystals of high symmetry, cells of over twice the size moved 24 single defects' formation energies by 2% on average (0.13 eV at most), and 10 vacancies' barriers by 2% (0.08 eV). One of those cells' 9 searches for an interstitial missed its lowest form, by 0.2 eV. Denser k-points moved such energies by under 1% on average, and prefactors by up to threefold. A second search, on another potential, repeated 20 of 20 defects' barriers, and VASP's single points differed on 13 by under 1% on average (0.04 eV at most). A search can still miss a lower form or route. ", "about": "A current moves atoms by biasing their diffusion, and this gives that diffusion through the bulk, from the listed carriers alone. Their walks' count of parallel paths can be threefold off. A narrow line's surfaces and boundaries are usually faster. An activation energy is the slope of an Arrhenius plot at 300 °C, and includes the carrier's formation. An element's D is its drift speed under a unit force on its atoms, times kT. It counts only net transport. Cycles that swap like atoms add nothing to it, so a tracer can diffuse many times faster, with a lower activation energy. The faster element's drift first changes the composition, while a void needs whole formula units to leave, whose D is that with the composition kept. The divacancy has one vacancy of each element, and an antisite's vacancy is on the sites that the antisite has joined. Defects are dilute and in equilibrium, which a real film may be far from at 400 °C or less. All methods take their entropies from r²SCAN's classical harmonic vibrations, with any under 0.3 THz raised to that, and with an even thermal expansion to first order. Electrons' and spins' entropies are left out. A compound's formation energies are effective ones: the slope of the Arrhenius plot of a defect's number at 300 °C, at a fixed composition, which is about zero for the defect that holds an excess. An excess of either element is held in solution, though a real crystal may shed it as another phase. The temperatures stand for a working chip, an accelerated test and the hottest step in making its wiring, at zero pressure. The current's force isn't calculated here.", "carriers that rest as other defects, in r²SCAN": {"Si antisite with a vacancy": "2 × Pd vacancy and Si interstitial"}, "by composition": {"stoichiometric": {"in the basal plane": {"each carrier's activation energy at its limiting saddle, eV": {"Pd vacancy": {"r²SCAN": 1.79, "PBEsol": 2.24, "RPBE": 1.61}, "Si vacancy": {"r²SCAN": 3.59, "PBEsol": 3.88, "RPBE": 3.22}, "Pd antisite with a vacancy": {"r²SCAN": 4.85, "PBEsol": 5.36, "RPBE": 4.42}, "Si antisite with a vacancy": {"r²SCAN": 3.28, "PBEsol": 3.98, "RPBE": 2.99}, "divacancy": {"r²SCAN": 3.09, "PBEsol": 3.54, "RPBE": 2.78}, "Pd interstitial": {"r²SCAN": 0.97, "PBEsol": 1.09, "RPBE": 0.88}, "Si interstitial": {"r²SCAN": 3.67, "PBEsol": 4.03, "RPBE": 3.3}}, "Pd": {"set mainly, in r²SCAN at 300 °C, by the": "Pd interstitial", "activation energy, eV": {"r²SCAN": 0.97, "PBEsol": 1.09, "RPBE": 0.88, "spread": "0.21 eV, or 22% of their mean size"}, "r²SCAN prefactor, cm²/s": 4e-06, "r²SCAN activation volume, in atoms' volumes": 0.47, "log10 of D, in cm²/s": {"100 °C": {"r²SCAN": -18.3, "PBEsol": -20.4, "RPBE": -17.0, "spread": 3.4}, "300 °C": {"r²SCAN": -14.0, "PBEsol": -15.5, "RPBE": -13.1, "spread": 2.4}, "400 °C": {"r²SCAN": -12.7, "PBEsol": -14.0, "RPBE": -12.0, "spread": 2.0}}}, "Si": {"set mainly, in r²SCAN at 300 °C, by the": "divacancy", "activation energy, eV": {"r²SCAN": 3.0, "PBEsol": 3.91, "RPBE": 2.72, "spread": "1.20 eV, or 37% of their mean size"}, "r²SCAN prefactor, cm²/s": 2e-05, "r²SCAN activation volume, in atoms' volumes": 1.84, "log10 of D, in cm²/s": {"100 °C": {"r²SCAN": -45.1, "RPBE": -41.2}, "300 °C": {"r²SCAN": -31.1, "RPBE": -28.7}, "400 °C": {"r²SCAN": -27.1, "RPBE": -25.1}}}, "whole formula units": {"set mainly, in r²SCAN at 300 °C, by the": "divacancy", "activation energy, eV": {"r²SCAN": 3.0, "PBEsol": 3.91, "RPBE": 2.72, "spread": "1.20 eV, or 37% of their mean size"}, "r²SCAN prefactor, cm²/s": 6e-05, "r²SCAN activation volume, in atoms' volumes": 1.84, "log10 of D, in cm²/s": {"100 °C": {"r²SCAN": -44.6, "RPBE": -40.8}, "300 °C": {"r²SCAN": -30.6, "RPBE": -28.2}, "400 °C": {"r²SCAN": -26.7, "RPBE": -24.6}}}}, "along c": {"each carrier's activation energy at its limiting saddle, eV": {"Pd vacancy": {"r²SCAN": 1.68, "PBEsol": 1.99, "RPBE": 1.51}, "Si vacancy": {"r²SCAN": 1.49, "PBEsol": 1.81, "RPBE": 1.35}, "Pd antisite with a vacancy": {"r²SCAN": 3.38, "PBEsol": 3.67, "RPBE": 3.08}, "Si antisite with a vacancy": {"r²SCAN": 3.25, "PBEsol": 3.9, "RPBE": 2.96}, "divacancy": {"r²SCAN": 2.67, "PBEsol": 3.28, "RPBE": 2.45}, "Pd interstitial": {"r²SCAN": 2.08, "PBEsol": 2.36, "RPBE": 1.84}, "Si interstitial": {"r²SCAN": 0.5, "PBEsol": 0.71, "RPBE": 0.42}}, "Pd": {"set mainly, in r²SCAN at 300 °C, by the": "Pd vacancy", "activation energy, eV": {"r²SCAN": 1.68, "PBEsol": 1.99, "RPBE": 1.51, "spread": "0.48 eV, or 28% of their mean size"}, "r²SCAN prefactor, cm²/s": 3e-05, "r²SCAN activation volume, in atoms' volumes": 0.75, "log10 of D, in cm²/s": {"100 °C": {"r²SCAN": -27.4, "PBEsol": -31.1, "RPBE": -25.2, "spread": 5.9}, "300 °C": {"r²SCAN": -19.3, "PBEsol": -21.5, "RPBE": -17.8, "spread": 3.7}, "400 °C": {"r²SCAN": -17.1, "PBEsol": -19.0, "RPBE": -15.8, "spread": 3.2}}}, "Si": {"set mainly, in r²SCAN at 300 °C, by the": "Si interstitial", "activation energy, eV": {"r²SCAN": 0.5, "PBEsol": 0.71, "RPBE": 0.43, "spread": "0.28 eV, or 51% of their mean size"}, "r²SCAN prefactor, cm²/s": 2e-09, "r²SCAN activation volume, in atoms' volumes": -0.09, "log10 of D, in cm²/s": {"100 °C": {"r²SCAN": -16.0, "PBEsol": -17.8, "RPBE": -14.9, "spread": 2.9}, "300 °C": {"r²SCAN": -13.1, "PBEsol": -14.0, "RPBE": -12.4, "spread": 1.6}, "400 °C": {"r²SCAN": -12.4, "PBEsol": -13.2, "RPBE": -11.9, "spread": 1.3}}}, "whole formula units": {"set mainly, in r²SCAN at 300 °C, by the": "Pd vacancy", "activation energy, eV": {"r²SCAN": 1.68, "PBEsol": 1.99, "RPBE": 1.51, "spread": "0.48 eV, or 28% of their mean size"}, "r²SCAN prefactor, cm²/s": 5e-05, "r²SCAN activation volume, in atoms' volumes": 0.75, "log10 of D, in cm²/s": {"100 °C": {"r²SCAN": -27.2, "RPBE": -25.0}, "300 °C": {"r²SCAN": -19.1, "PBEsol": -21.4, "RPBE": -17.6, "spread": 3.8}, "400 °C": {"r²SCAN": -16.9, "PBEsol": -18.8, "RPBE": -15.7, "spread": 3.1}}}}}, "0.2 at.% more Pd": {"in the basal plane": {"each carrier's activation energy at its limiting saddle, eV": {"Pd vacancy": {"r²SCAN": 2.33, "PBEsol": 2.83, "RPBE": 2.12}, "Si vacancy": {"r²SCAN": 2.51, "PBEsol": 2.71, "RPBE": 2.21}, "Pd antisite with a vacancy": {"r²SCAN": 2.14, "PBEsol": 2.41, "RPBE": 1.9}, "Si antisite with a vacancy": {"r²SCAN": 5.44, "PBEsol": 6.34, "RPBE": 5.01}, "divacancy": {"r²SCAN": 2.55, "PBEsol": 2.95, "RPBE": 2.28}, "Pd interstitial": {"r²SCAN": 0.43, "PBEsol": 0.5, "RPBE": 0.37}, "Si interstitial": {"r²SCAN": 4.75, "PBEsol": 5.21, "RPBE": 4.32}}, "Pd": {"set mainly, in r²SCAN at 300 °C, by the": "Pd interstitial", "activation energy, eV": {"r²SCAN": 0.43, "PBEsol": 0.5, "RPBE": 0.37, "spread": "0.13 eV, or 29% of their mean size"}, "r²SCAN prefactor, cm²/s": 2e-07, "r²SCAN activation volume, in atoms' volumes": 0.13, "log10 of D, in cm²/s": {"100 °C": {"r²SCAN": -12.6, "PBEsol": -13.5, "RPBE": -11.8, "spread": 1.7}, "300 °C": {"r²SCAN": -10.5, "PBEsol": -11.1, "RPBE": -10.0, "spread": 1.1}, "400 °C": {"r²SCAN": -9.9, "PBEsol": -10.5, "RPBE": -9.5, "spread": 1.0}}}, "Si": {"set mainly, in r²SCAN at 300 °C, by the": "Pd antisite with a vacancy", "activation energy, eV": {"r²SCAN": 2.18, "PBEsol": 2.51, "RPBE": 1.97, "spread": "0.54 eV, or 24% of their mean size"}, "r²SCAN prefactor, cm²/s": 5e-07, "r²SCAN activation volume, in atoms' volumes": 0.92, "log10 of D, in cm²/s": {"100 °C": {"PBEsol": -39.3, "RPBE": -32.4}, "300 °C": {"r²SCAN": -25.5, "PBEsol": -27.8, "RPBE": -23.3, "spread": 4.5}, "400 °C": {"r²SCAN": -22.6, "PBEsol": -24.5, "RPBE": -20.7, "spread": 3.8}}}, "whole formula units": {"set mainly, in r²SCAN at 300 °C, by the": "Pd antisite with a vacancy", "activation energy, eV": {"r²SCAN": 2.18, "PBEsol": 2.51, "RPBE": 1.97, "spread": "0.54 eV, or 24% of their mean size"}, "r²SCAN prefactor, cm²/s": 1e-06, "r²SCAN activation volume, in atoms' volumes": 0.92, "log10 of D, in cm²/s": {"100 °C": {"r²SCAN": -35.2, "PBEsol": -38.9, "RPBE": -31.9, "spread": 7.0}, "300 °C": {"r²SCAN": -25.0, "PBEsol": -27.3, "RPBE": -22.8, "spread": 4.5}, "400 °C": {"r²SCAN": -22.1, "PBEsol": -24.0, "RPBE": -20.2, "spread": 3.8}}}}, "along c": {"each carrier's activation energy at its limiting saddle, eV": {"Pd vacancy": {"r²SCAN": 2.22, "PBEsol": 2.58, "RPBE": 2.02}, "Si vacancy": {"r²SCAN": 0.41, "PBEsol": 0.63, "RPBE": 0.34}, "Pd antisite with a vacancy": {"r²SCAN": 0.67, "PBEsol": 0.72, "RPBE": 0.55}, "Si antisite with a vacancy": {"r²SCAN": 5.42, "PBEsol": 6.26, "RPBE": 4.98}, "divacancy": {"r²SCAN": 2.13, "PBEsol": 2.69, "RPBE": 1.95}, "Pd interstitial": {"r²SCAN": 1.54, "PBEsol": 1.77, "RPBE": 1.34}, "Si interstitial": {"r²SCAN": 1.58, "PBEsol": 1.89, "RPBE": 1.44}}, "Pd": {"set mainly, in r²SCAN at 300 °C, by the": "Pd antisite with a vacancy", "activation energy, eV": {"r²SCAN": 0.66, "PBEsol": 0.72, "RPBE": 0.55, "spread": "0.18 eV, or 28% of their mean size"}, "r²SCAN prefactor, cm²/s": 4e-07, "r²SCAN activation volume, in atoms' volumes": 0.28, "log10 of D, in cm²/s": {"100 °C": {"r²SCAN": -15.4, "PBEsol": -16.3, "RPBE": -14.0, "spread": 2.3}, "300 °C": {"r²SCAN": -12.3, "PBEsol": -12.9, "RPBE": -11.3, "spread": 1.6}, "400 °C": {"r²SCAN": -11.4, "PBEsol": -12.0, "RPBE": -10.6, "spread": 1.4}}}, "Si": {"set mainly, in r²SCAN at 300 °C, by the": "Si vacancy", "activation energy, eV": {"r²SCAN": 0.41, "PBEsol": 0.64, "RPBE": 0.34, "spread": "0.30 eV, or 64% of their mean size"}, "r²SCAN prefactor, cm²/s": 5e-06, "r²SCAN activation volume, in atoms' volumes": 0.52, "log10 of D, in cm²/s": {"100 °C": {"r²SCAN": -10.9, "PBEsol": -13.9, "RPBE": -10.0, "spread": 3.9}, "300 °C": {"r²SCAN": -8.9, "PBEsol": -10.9, "RPBE": -8.4, "spread": 2.5}, "400 °C": {"r²SCAN": -8.4, "PBEsol": -10.1, "RPBE": -7.9, "spread": 2.2}}}, "whole formula units": {"set mainly, in r²SCAN at 300 °C, by the": "Pd antisite with a vacancy", "activation energy, eV": {"r²SCAN": 0.66, "PBEsol": 0.71, "RPBE": 0.54, "spread": "0.17 eV, or 26% of their mean size"}, "r²SCAN prefactor, cm²/s": 5e-07, "r²SCAN activation volume, in atoms' volumes": 0.28, "log10 of D, in cm²/s": {"100 °C": {"r²SCAN": -15.3, "PBEsol": -16.2, "RPBE": -13.8, "spread": 2.4}, "300 °C": {"r²SCAN": -12.1, "PBEsol": -12.8, "RPBE": -11.1, "spread": 1.7}, "400 °C": {"r²SCAN": -11.2, "PBEsol": -11.8, "RPBE": -10.4, "spread": 1.4}}}}}, "0.2 at.% more Si": {"in the basal plane": {"each carrier's activation energy at its limiting saddle, eV": {"Pd vacancy": {"r²SCAN": 1.54, "PBEsol": 1.89, "RPBE": 1.4}, "Si vacancy": {"r²SCAN": 4.09, "PBEsol": 4.59, "RPBE": 3.65}, "Pd antisite with a vacancy": {"r²SCAN": 6.09, "PBEsol": 7.12, "RPBE": 5.48}, "Si antisite with a vacancy": {"r²SCAN": 2.28, "PBEsol": 2.57, "RPBE": 2.14}, "divacancy": {"r²SCAN": 3.34, "PBEsol": 3.89, "RPBE": 2.99}, "Pd interstitial": {"r²SCAN": 1.22, "PBEsol": 1.44, "RPBE": 1.09}, "Si interstitial": {"r²SCAN": 3.17, "PBEsol": 3.32, "RPBE": 2.88}}, "Pd": {"set mainly, in r²SCAN at 300 °C, by the": "Pd interstitial", "activation energy, eV": {"r²SCAN": 1.28, "PBEsol": 1.45, "RPBE": 1.15, "spread": "0.30 eV, or 23% of their mean size"}, "r²SCAN prefactor, cm²/s": 3e-07, "r²SCAN activation volume, in atoms' volumes": 0.55, "log10 of D, in cm²/s": {"100 °C": {"r²SCAN": -23.6, "PBEsol": -26.6, "RPBE": -21.8, "spread": 4.8}, "300 °C": {"r²SCAN": -17.8, "PBEsol": -19.8, "RPBE": -16.6, "spread": 3.2}, "400 °C": {"r²SCAN": -16.1, "PBEsol": -17.9, "RPBE": -15.1, "spread": 2.8}}}, "Si": {"set mainly, in r²SCAN at 300 °C, by the": "Si antisite with a vacancy", "activation energy, eV": {"r²SCAN": 2.28, "PBEsol": 2.57, "RPBE": 2.14, "spread": "0.43 eV, or 18% of their mean size"}, "r²SCAN prefactor, cm²/s": 0.1, "r²SCAN activation volume, in atoms' volumes": 1.23, "log10 of D, in cm²/s": {"100 °C": {"r²SCAN": -31.7, "PBEsol": -35.5, "RPBE": -29.7, "spread": 5.8}, "300 °C": {"r²SCAN": -20.9, "PBEsol": -23.4, "RPBE": -19.6, "spread": 3.8}, "400 °C": {"r²SCAN": -17.9, "PBEsol": -20.0, "RPBE": -16.9, "spread": 3.1}}}, "whole formula units": {"set mainly, in r²SCAN at 300 °C, by the": "Si antisite with a vacancy", "activation energy, eV": {"r²SCAN": 2.28, "PBEsol": 2.57, "RPBE": 2.13, "spread": "0.43 eV, or 19% of their mean size"}, "r²SCAN prefactor, cm²/s": 0.4, "r²SCAN activation volume, in atoms' volumes": 1.23, "log10 of D, in cm²/s": {"100 °C": {"r²SCAN": -31.2, "PBEsol": -35.0, "RPBE": -29.3, "spread": 5.7}, "300 °C": {"r²SCAN": -20.4, "PBEsol": -22.9, "RPBE": -19.2, "spread": 3.7}, "400 °C": {"r²SCAN": -17.5, "PBEsol": -19.6, "RPBE": -16.4, "spread": 3.2}}}}, "along c": {"each carrier's activation energy at its limiting saddle, eV": {"Pd vacancy": {"r²SCAN": 1.43, "PBEsol": 1.63, "RPBE": 1.3}, "Si vacancy": {"r²SCAN": 1.99, "PBEsol": 2.52, "RPBE": 1.78}, "Pd antisite with a vacancy": {"r²SCAN": 4.62, "PBEsol": 5.44, "RPBE": 4.13}, "Si antisite with a vacancy": {"r²SCAN": 2.26, "PBEsol": 2.49, "RPBE": 2.11}, "divacancy": {"r²SCAN": 2.92, "PBEsol": 3.64, "RPBE": 2.66}, "Pd interstitial": {"r²SCAN": 2.33, "PBEsol": 2.71, "RPBE": 2.05}, "Si interstitial": {"r²SCAN": 0.0, "PBEsol": 0.0, "RPBE": 0.0}}, "Pd": {"set mainly, in r²SCAN at 300 °C, by the": "Pd vacancy", "activation energy, eV": {"r²SCAN": 1.43, "PBEsol": 1.63, "RPBE": 1.3, "spread": "0.33 eV, or 23% of their mean size"}, "r²SCAN prefactor, cm²/s": 0.002, "r²SCAN activation volume, in atoms' volumes": 0.8, "log10 of D, in cm²/s": {"100 °C": {"r²SCAN": -22.1, "PBEsol": -24.9, "RPBE": -20.4, "spread": 4.5}, "300 °C": {"r²SCAN": -15.4, "PBEsol": -17.2, "RPBE": -14.2, "spread": 3.0}, "400 °C": {"r²SCAN": -13.5, "PBEsol": -15.1, "RPBE": -12.6, "spread": 2.5}}}, "Si": {"set mainly, in r²SCAN at 300 °C, by the": "Si interstitial", "activation energy, eV": {"r²SCAN": 0.0, "PBEsol": 0.0, "RPBE": 0.0, "spread": "0.00 eV"}, "r²SCAN prefactor, cm²/s": 5e-06, "r²SCAN activation volume, in atoms' volumes": 0.0, "log10 of D, in cm²/s": {"100 °C": {"r²SCAN": -5.3, "PBEsol": -5.4, "RPBE": -5.3, "spread": 0.1}, "300 °C": {"r²SCAN": -5.3, "PBEsol": -5.3, "RPBE": -5.3, "spread": 0.0}, "400 °C": {"r²SCAN": -5.3, "PBEsol": -5.3, "RPBE": -5.3, "spread": 0.0}}}, "whole formula units": {"set mainly, in r²SCAN at 300 °C, by the": "Pd vacancy", "activation energy, eV": {"r²SCAN": 1.43, "PBEsol": 1.63, "RPBE": 1.3, "spread": "0.33 eV, or 23% of their mean size"}, "r²SCAN prefactor, cm²/s": 0.002, "r²SCAN activation volume, in atoms' volumes": 0.8, "log10 of D, in cm²/s": {"100 °C": {"r²SCAN": -21.9, "PBEsol": -24.7, "RPBE": -20.2, "spread": 4.5}, "300 °C": {"r²SCAN": -15.2, "PBEsol": -17.0, "RPBE": -14.1, "spread": 2.9}, "400 °C": {"r²SCAN": -13.3, "PBEsol": -14.9, "RPBE": -12.4, "spread": 2.5}}}}}}, "for reference, copper, calculated alike": {"set mainly, in r²SCAN at 300 °C, by the": "Cu vacancy", "activation energy, eV": {"r²SCAN": 1.96, "PBEsol": 2.07, "RPBE": 1.68, "spread": "0.39 eV, or 20% of their mean size"}, "r²SCAN prefactor, cm²/s": 0.05, "r²SCAN activation volume, in atoms' volumes": 0.83, "log10 of D, in cm²/s": {"100 °C": {"r²SCAN": -27.8, "PBEsol": -29.3, "RPBE": -24.1, "spread": 5.2}, "300 °C": {"r²SCAN": -18.6, "PBEsol": -19.5, "RPBE": -16.1, "spread": 3.4}, "400 °C": {"r²SCAN": -16.0, "PBEsol": -16.8, "RPBE": -13.9, "spread": 2.9}}}, "doubts": ["Some of these results are doubtful; see the notes after them."], "notes_on_the_results": {"doubts": ["For the Pd vacancy: One of its main hops, in some method, has a prefactor that is about a hundredfold or more from our hops' median. We haven't tested whether the harmonic approximation holds there, so what it carries may be far off.", "For the Si vacancy: The potential's search left paths untried or unsettled that might be lower in the basal plane. One of its main hops, in some method, has a prefactor that is about a hundredfold or more from our hops' median. We haven't tested whether the harmonic approximation holds there, so what it carries may be far off.", "For the Pd antisite with a vacancy: The potential's search left paths untried or unsettled that might be lower in the basal plane. From r²SCAN with 135 sites to r²SCAN with the 216 that are used, its barrier in the basal plane goes from 3.19 to 1.81 eV and its barrier along c goes from 3.23 to 0.33 eV. That may come from the cell, or from a form or route that one search missed. One of its main hops, in some method, has a prefactor that is about a hundredfold or more from our hops' median. We haven't tested whether the harmonic approximation holds there, so what it carries may be far off.", "For the Si antisite with a vacancy: The potential's search left paths untried or unsettled that might be lower. Its lowest form, or one on its route, disturbs atoms half a cell apart, and so feels its own image. A larger cell could change its energies by more than in our tests. From r²SCAN with 108 sites to r²SCAN with the 144 that are used, its barrier along c goes from 1.28 to 1.01 eV. That may come from the cell, or from a form or route that one search missed.", "For the divacancy: The potential's search left paths untried or unsettled that might be lower in the basal plane. Its lowest form, or one on its route, disturbs atoms half a cell apart, and so feels its own image. A larger cell could change its energies by more than in our tests. No wider cell was run, for its cost. One of its main hops, in some method, has a prefactor that is about a hundredfold or more from our hops' median. We haven't tested whether the harmonic approximation holds there, so what it carries may be far off.", "For the Pd interstitial: One of its main hops, in some method, has a prefactor that is about a hundredfold or more from our hops' median. We haven't tested whether the harmonic approximation holds there, so what it carries may be far off.", "For the Si interstitial: The potential's search left paths untried or unsettled that might be lower in the basal plane. One of its main hops, in some method, has a prefactor that is about a hundredfold or more from our hops' median. We haven't tested whether the harmonic approximation holds there, so what it carries may be far off.", "The crystal distorts easily: one vacancy or antisite can shift half of the bulk cell's atoms by about 0.08 Å or more, so its defects' energies and entropies may depend on the cell more than most crystals' do.", "The perfect crystal is close to unstable: its cell's softest vibration, of 0.4 THz, goes to 0.8i THz when its lengths grow by 1%. So its harmonic entropies and prefactors, and the numbers of defects and rates that rest on them, may be off tenfold or more."]}}